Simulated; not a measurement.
{"reaction": "Ni(PF3)3 + Si2H6 → Ni(SiH3)2(PF3)3", "what": "Oxidative addition in the gas: the metal inserts into the Si–SiH3 bond of Si2H6.", "about": "One reaction of two uncharged molecules in the gas. The first is a precursor for atomic layer or chemical vapour deposition, a fragment of one or the product of its earlier exchanges, and the other a co-reactant, etchant, by-product or radical that it may meet. Such reactions run where doses overlap, and are only analogues of those on a surface. The reaction was listed by rule, so the same pair may react faster in another way, and its molecules may never have been made. Each is taken as a monomer, though some, such as BH3 and many of Al's, dimerise. Formulas show which atoms are joined, and no multiple bonds.", "method": {"program": "PySCF 2.15.1, in Gaussian basis sets with density fitting. Elements beyond Kr have scalar-relativistic core potentials, and lighter ones no relativity.", "search": "The learned potential OrbMol-v2 searched each molecule's shapes, conformers and spins. It sought the path from random guesses with the bonds half made, and by drawing the free molecules together, and followed each saddle down on both sides. Isomers of one complex are taken to interconvert freely.", "structures": "The lowest few forms of each molecule and the lowest path's saddles were relaxed in ωB97X-D3(BJ), in def2-TZVP with def2-SVP on C and H. So were that path's intermediates, and the reactants' complex and the deepest one where the potential binds them by over 34 kJ/mol, in one whole spin. That functional also gave the harmonic vibrations (by finite differences), the dipoles, the Mayer bond orders and the Hirshfeld charges, whose free atoms are spherical, spin-restricted Hartree–Fock ones.", "energies": "Single points on those structures in def2-TZVPD, with no counterpoise correction. ωB97M-V is the main method, and each molecule has the spin that is lowest in it. Open shells are unrestricted, and so is a singlet saddle, pair's complex or molecule with a partly filled d shell, where ωB97X-D3(BJ) finds that lower. Those states were tested for stability only in that functional, from which the others start. The d⁰ molecules of Cr, Ru and Os were tested too, unless a doubt says otherwise, but are taken as open shells only where all four functionals prefer that by 8 kJ/mol or more, since exact exchange favours it. Other singlet molecules are restricted and untested. r²SCAN has no exact exchange, and usually puts barriers too low. Spin–orbit coupling is left out, but for the levels of free O, OH and halogen atoms, which are from separate first-order PBE0 runs in our DFT code.", "thermal_terms": "Ideal gases at 1 bar, of rigid rotors with unscaled harmonic vibrations, each in one conformer. The entropy of modes under about 100 cm⁻¹ is damped by Grimme's formula. All the methods share these terms."}, "known_errors": ["Against measurements on small molecules, ωB97M-V missed three of our five marks. Its reaction enthalpies are off by 7 kJ/mol on average (8%) in 27 cases with no transition metal, which passed, and by 20 (24%) in 14 with one, which missed. Its 16 rates of abstraction are off threefold on average, which passed. Its 12 other rates are off twentyfold, and their changes between like cases by 106%, which missed. The worst are its only two of transition metals: Ti(NMe2)4 with NH3 is ten million times too slow, for no known reason, and Fe(CO)4 with H2, which changes spin, 20,000 times too fast. Its 20 activation energies are off by 7 kJ/mol (42%), which missed. In that order CCSD(T), which lacks that Ti case, is off by 6%, 16%, elevenfold, eightfold and 21%. Four more cases have no calculated rate. Nearly all the rates are of silanes and germanes, and none is of Mo, W, Ru, Rh or Ir, nor of an exchange between centres, a silylation, an addition to an oxo or a transfer of O.", "In 47 random cases with a rate, most of them small, a separate search from other random starts gave one over ten times higher in 1 (2%), by 300,000 times, and over ten times lower in 2.", "DFT refines only the potential's lowest saddle for a stage, unless that fails. "], "molecules": {"Ni(PF3)3": {"spin": "singlet", "dipole_D": 0.12, "symmetry_number": 6}, "Si2H6": {"spin": "singlet", "reacting_bonds": ["Si–Si 2.33 Å, order 0.95"], "charges_e": ["Si +0.20"], "dipole_D": 0.0, "symmetry_number": 6}, "Ni(SiH3)2(PF3)3": {"spin": "singlet", "reacting_bonds": ["Ni–Si 2.28 Å, order 0.74", "Ni–Si 2.29 Å, order 0.73"], "charges_e": ["Ni -0.25"], "dipole_D": 0.0, "symmetry_number": 6}}, "the_parted_bond_in_the_product": "Si–Si 4.58 Å, order 0.07", "reaction_enthalpy_at_298_K_kJ_mol": {"ωB97M-V": -73.3, "PW6B95-D3(BJ)": -64.6, "PBE0-D3(BJ)": -77.2, "r²SCAN-D4": -100.6, "range": "36.0 kJ/mol, 46% of their mean size", "signs": "agree"}, "of_which_zero_point_kJ_mol": 12.6, "reaction_entropy_at_298_K_J_mol_K": -208.9, "ωB97M-V_reaction_free_energy_at_1_bar_kJ_mol": {"100 °C": 4.6, "200 °C": 25.1, "300 °C": 45.5, "400 °C": 65.6}, "paths": [{"whole_spin": "singlet", "tries": 240, "path": "None was found, which doesn't show that the reaction is slow.", "lowest_complexes_found": [{"what": "the reactants' complex", "enthalpy_over_the_free_reactants_at_298_K_kJ_mol": {"ωB97M-V": -73.5, "PW6B95-D3(BJ)": -70.1, "PBE0-D3(BJ)": -80.4, "r²SCAN-D4": -94.2, "range": "24.1 kJ/mol, 30% of their mean size", "signs": "agree"}, "entropy_at_298_K_J_mol_K": -169.7, "parting": ["Si–Si 2.32 Å, order 0.93"], "forming": ["Ni–Si 2.45 Å, order 0.45", "Ni–Si 3.51 Å, order 0.05"], "other_bonds_between_the_two": ["Ni–H 1.58 Å, order 0.36"], "charge_on_the_first_reactants_atoms_e": -0.01}]}], "run_times": ["search over shapes, conformers and spins, with the learned potential OrbMol-v2, 3 runs (8 to 21 atoms): 16 to 81 s each on 4 vCPUs (AMD EPYC, Intel Xeon).", "ωB97X-D3(BJ) relaxations and vibrations, and single points in four functionals, in PySCF, 2 runs (13 to 21 atoms): 1,761 to 5,088 s each on 32 vCPUs (AMD EPYC).", "ωB97X-D3(BJ) relaxations and vibrations, and single points in four functionals, in PySCF (8 atoms): 60 s on 4 vCPUs (AMD EPYC).", "search for a reaction's path, with the learned potential OrbMol-v2, 2 runs (21 atoms): 641 to 1,066 s each on 16 vCPUs (AMD EPYC).", "ωB97X-D3(BJ) relaxation of a complex, its vibrations, and single points in four functionals, in PySCF (21 atoms): 4,640 s on 32 vCPUs (Intel Xeon)."]}